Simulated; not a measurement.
{"formula": "RaGaAlO4", "space_group": "P321", "property": "orbital make-up of the electronic states", "method": {"name": "r²SCAN, with Löwdin's projections of the states", "program": "our DFT code", "known_error": "In our tests on 61 crystals, our DFT code and VASP agreed within 0.05 eV on a centre and 1 point on a share nine times in ten, but another choice of orbitals often changes a share by 10 to 60% of itself, and typically moves a centre by 0.1 eV, or by 0.3 for an early metal's d and 0.7 for a metal's p."}, "notes": ["Our DFT code projects the states on free atoms' orbitals, made orthogonal by Löwdin's method, and our own script averages over energy, so counts and shares are approximate.", "A shell's centre is the mean energy of the middle 80% of its filled states, over all its element's atoms, and its marks are the means around their 10% and 90% points. Its count includes its share of the bonds, so a formally empty shell has one too.", "What a shell has below the lowest energy that is counted, as in the 2s bands of N, O and F, is left out, so its count can be short.", "Energies are from the valence-band top, and states are counted down to −12 eV, or −17 for Ga 4s. A shell may have gaps between its marks, so its centre is a mean and needn't be a level. Weight in a distant band can pull a mark far out, and the centre too.", "The shares of the highest filled and the lowest empty state are means over any states that are degenerate with them. Those within 0.3 eV can differ, since a flatter band nearby can outweigh that state.", "The empty d shell of Ra is projected on for the shares, and not for the counts.", "The d shell of Ra is wide enough to take in part of the neighbours' states, so its weight in the filled states can be too high.", "The values leave out spin–orbit coupling.", "The remaining notes are on the crystal's structure and ground state.", "Nearly all the compounds of Ra from which the hull is built are copies of like elements' compounds, so a missing competing phase is likelier than usual.", "The gap in r²SCAN is typically 20 to 30% too narrow, by our tests."], "caution": "Some of these results are doubtful; see the notes after them.", "values": {"filled_shells": {"Ga 4s": {"electrons_per_atom": 0.5, "centre_eV": -5.23, "lower_mark_eV": -6.4, "upper_mark_eV": -3.4}, "Ga 4p": {"electrons_per_atom": 0.9, "centre_eV": -2.99, "lower_mark_eV": -7.4, "upper_mark_eV": -1.4}, "Al 3p": {"electrons_per_atom": 0.7, "centre_eV": -2.75, "lower_mark_eV": -5.9, "upper_mark_eV": -1.2}, "O 2p": {"electrons_per_atom": 5.2, "centre_eV": -1.65, "lower_mark_eV": -4.3, "upper_mark_eV": -0.3}}, "shares_within_0.3_eV_of_the_valence_band_top_percent": {"O 2p": 95, "Ra 6d": 2, "the rest": 2}, "shares_within_0.3_eV_of_the_conduction_band_bottom_percent": {"Ga 4s": 9, "O 2p": 8, "Ra 6d": 4, "Ga 4p": 3, "the rest": 75}, "shares_of_the_highest_filled_state_percent": {"O 2p": 96, "Ra 6d": 1, "the rest": 2}, "shares_of_the_lowest_empty_state_percent": {"Ga 4s": 9, "O 2p": 5, "Ra 6d": 3, "Ga 4p": 2, "the rest": 80}}, "structure": {"cell": {"a": 5.321, "c": 9.117}, "sites": [["Ra", "2c", 0, 0, 0.2468], ["Ga", "2d", "1/3", "2/3", 0.4461], ["Al", "2d", "1/3", "2/3", 0.0531], ["O", "2d", "1/3", "2/3", 0.2452], ["O", "3e", 0.3683, 0, 0], ["O", "3f", 0.6632, 0, 0.5]], "relaxed_in": "r²SCAN", "starting_structure": "a guess, made by putting other elements into another crystal's structure, with its cell estimated from like compounds, by learned potentials and a fit to DFT's volumes"}, "ground_state": {"method": "r²SCAN", "program": "our DFT code", "energy_above_hull_meV_per_atom": 6, "magnetic_order": "none"}, "notes_on_the_results": {"notes": ["The rest of the states lies in shells that aren't named, such as most elements' outer s, or in no orbital, as between the atoms. At the conduction-band bottom it is so large that the named shells are a poor description. Most metals' empty p shells aren't projected on, so their neighbours' counts and shares take in part of that weight.", "The remaining notes are on the crystal's structure and ground state.", "The crystal's relaxation began in space group C2 with 14 atoms in the primitive cell, and ended within 0.03 Å of the higher symmetry of space group P321."]}, "run_times": {"this_property": ["Our DFT code, r²SCAN single point with density of states, 2 runs (14 atoms, 108 k-points, 864-point k-mesh for the density of states): 52 to 88 s each on 16 vCPUs (Intel Xeon).", "Of these, the runs added for the analysis of the shells (methods run: r²SCAN) used 14 vCPU-minutes.", "Of these, the runs added for the analysis of the band edges (methods run: r²SCAN) used 23 vCPU-minutes.", "A calculation may also rest on runs that weren't added for it."]}}